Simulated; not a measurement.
{"material": "amorphous Si₈₄Al₁₆ oxynitride with 19% N", "family": "silicate, aluminate and oxynitride glasses", "design": {"Al": 16, "Mg": 0, "Sr": 0, "La": 0, "Y": 0, "Sc": 0, "Ta": 0, "Ti": 0, "nitrogen": 19}, "nominal_atomic_percent": {"Si": 30.51, "Al": 5.81, "O": 51.58, "N": 12.1}, "method": "One small cell of this glass, which a learned potential quenched from the melt. r²SCAN in the DFT code relaxed the atoms without spin, in a cell whose volume the potential had set, and HSE06 was run on the result. A gap lies between a cell's highest filled and lowest empty levels at Γ, so tail and defect states count. The formation energy is from the elements' crystals and O₂ and N₂ molecules, with no correction. The quench is many orders of magnitude faster than any real melt's, and the glass has no hydrogen or pores, so a deposited film may be denser or lighter. This composition may crystallise, unmix or lose nitrogen when it is really melted.", "check_against_measurements": "None of these values has been checked against measurements.", "atoms_in_the_cell": {"Al": 4, "N": 10, "O": 41, "Si": 25}, "shows_crystalline_order": false, "formation_energy_ev_per_atom": -2.509, "r2scan_gap_ev": 4.642, "hse06_gap_ev": 5.615, "relaxation": {"converged": true, "steps": 5, "energy_change_ev": -0.076, "largest_force_left_ev_per_angstrom": 0.047}, "structure_from_the_learned_potential": {"cubic_cell_side_angstrom": 10.271, "positions_angstrom": {"Al": [[7.495, 6.036, 0.864], [4.159, 8.225, 4.992], [3.219, 5.407, 5.886], [4.899, 9.781, 2.257]], "N": [[1.103, 4.363, 1.937], [9.948, 8.052, 8.416], [9.58, 6.466, 6.23], [4.418, 6.763, 6.032], [4.244, 8.76, 0.842], [5.481, 2.208, 0.53], [0.225, 6.92, 3.262], [2.643, 6.678, 1.938], [4.008, 3.912, 2.268], [7.819, 7.471, 4.097]], "O": [[1.102, 0.17, 8.433], [1.758, 5.713, 6.714], [6.225, 9.976, 9.669], [9.504, 8.797, 5.373], [0.321, 1.107, 6.094], [2.882, 0.525, 6.37], [6.293, 3.484, 6.266], [6.495, 0.112, 1.954], [5.26, 8.521, 3.583], [10.154, 5.268, 8.526], [3.994, 1.013, 2.462], [5.199, 3.896, 8.661], [0.038, 6.597, 0.501], [2.556, 5.514, 4.073], [3.753, 3.835, 6.395], [7.0, 7.155, 6.681], [10.165, 9.741, 0.312], [7.995, 6.407, 9.55], [0.569, 1.429, 2.023], [6.154, 4.735, 0.982], [0.023, 3.73, 6.395], [5.018, 9.207, 6.374], [6.816, 7.446, 1.593], [6.462, 3.424, 3.522], [1.957, 8.233, 9.825], [9.592, 9.491, 2.887], [2.55, 2.446, 0.675], [10.209, 2.852, 10.188], [8.962, 2.042, 7.93], [3.888, 9.89, 8.628], [7.644, 3.606, 9.547], [1.333, 8.789, 6.557], [2.586, 8.229, 4.315], [8.656, 5.242, 1.923], [7.823, 5.011, 5.057], [8.384, 2.404, 5.26], [8.097, 1.308, 0.134], [1.8, 9.241, 1.955], [5.268, 7.715, 8.655], [5.04, 1.582, 7.288], [5.617, 5.928, 3.306]], "Si": [[5.466, 7.532, 7.061], [7.237, 3.533, 4.987], [9.539, 2.303, 6.423], [5.0, 3.216, 7.158], [0.998, 2.766, 1.153], [6.609, 0.819, 0.535], [8.799, 2.446, 9.495], [9.56, 6.581, 9.29], [9.373, 8.188, 3.836], [4.239, 0.206, 7.185], [1.378, 0.129, 6.828], [0.681, 9.124, 9.309], [10.158, 8.019, 6.676], [0.266, 5.226, 6.943], [2.67, 8.169, 1.022], [5.592, 4.466, 2.608], [10.189, 5.735, 1.918], [0.395, 10.082, 1.816], [6.428, 7.369, 3.133], [6.084, 3.575, 9.981], [2.662, 4.983, 2.4], [8.011, 6.521, 5.546], [3.982, 2.296, 1.49], [1.922, 7.045, 3.492], [4.907, 9.026, 9.588]]}}, "structure_relaxed_by_dft": {"cubic_cell_side_angstrom": 10.271, "positions_angstrom": {"Al": [[7.504, 6.04, 0.857], [4.149, 8.207, 4.997], [3.207, 5.39, 5.892], [4.916, 9.773, 2.251]], "N": [[1.113, 4.366, 1.928], [9.947, 8.056, 8.404], [9.591, 6.481, 6.214], [4.412, 6.746, 6.033], [4.235, 8.778, 0.835], [5.482, 2.19, 0.537], [0.221, 6.94, 3.258], [2.643, 6.683, 1.933], [4.01, 3.888, 2.294], [7.815, 7.455, 4.09]], "O": [[1.093, 0.181, 8.428], [1.756, 5.737, 6.72], [6.223, 9.976, 9.664], [9.493, 8.827, 5.37], [0.326, 1.124, 6.096], [2.877, 0.545, 6.378], [6.289, 3.483, 6.27], [6.515, 0.098, 1.957], [5.243, 8.496, 3.567], [10.153, 5.276, 8.516], [3.994, 0.99, 2.462], [5.205, 3.897, 8.669], [0.034, 6.605, 0.494], [2.551, 5.525, 4.06], [3.733, 3.822, 6.416], [6.993, 7.157, 6.678], [10.172, 9.751, 0.312], [7.996, 6.408, 9.541], [0.574, 1.419, 2.032], [6.157, 4.738, 0.987], [0.039, 3.742, 6.379], [4.986, 9.206, 6.363], [6.812, 7.448, 1.587], [6.473, 3.416, 3.531], [1.958, 8.252, 9.81], [9.572, 9.484, 2.867], [2.552, 2.424, 0.69], [10.21, 2.858, 10.205], [8.985, 2.065, 7.938], [3.888, 9.893, 8.631], [7.644, 3.588, 9.562], [1.322, 8.803, 6.546], [2.575, 8.226, 4.322], [8.668, 5.256, 1.918], [7.827, 5.007, 5.067], [8.391, 2.401, 5.272], [8.108, 1.286, 0.127], [1.786, 9.213, 1.96], [5.275, 7.722, 8.645], [5.037, 1.589, 7.317], [5.636, 5.907, 3.307]], "Si": [[5.461, 7.526, 7.054], [7.244, 3.527, 4.996], [9.552, 2.321, 6.429], [4.994, 3.217, 7.168], [1.005, 2.759, 1.164], [6.625, 0.799, 0.536], [8.809, 2.44, 9.505], [9.564, 6.586, 9.287], [9.358, 8.202, 3.842], [4.231, 0.218, 7.192], [1.376, 0.134, 6.827], [0.676, 9.135, 9.304], [10.151, 8.036, 6.671], [0.269, 5.235, 6.938], [2.662, 8.173, 1.002], [5.603, 4.45, 2.615], [10.194, 5.759, 1.908], [0.392, 10.075, 1.819], [6.428, 7.354, 3.122], [6.086, 3.563, 9.99], [2.674, 4.986, 2.402], [8.01, 6.518, 5.553], [3.981, 2.274, 1.499], [1.915, 7.06, 3.476], [4.907, 9.03, 9.582]]}}, "run_times": ["a learned potential's quench at 7 K/ps in LAMMPS, 4 melts to a run, 4 runs (399 to 402 atoms): 3,154 to 3,285 s each on 4 vCPUs (AMD EPYC).", "a learned potential's quench of 6 small cells in LAMMPS (80 atoms): 160 s on 4 vCPUs (AMD EPYC).", "r²SCAN relaxation, 6 runs (77 to 80 atoms): 17 to 71 s each on 16 vCPUs (AMD EPYC, Intel Xeon).", "r²SCAN single point, 6 runs (77 to 80 atoms): 5 to 16 s each on 16 vCPUs (AMD EPYC, Intel Xeon).", "HSE06 single point, 6 runs (77 to 80 atoms): 9 to 18 s each on 16 vCPUs (AMD EPYC, Intel Xeon)."]}